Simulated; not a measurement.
{"material": "I-42d CuInS₂(110) on Cmc2₁ HfGeTe₄(010)", "family": "junctions of semiconductors and insulators", "design": {"substrate": "HfGeTe4", "film": "CuInS2", "fit": 1}, "method": "One abrupt interface between two stoichiometric slabs in vacuum, at 0 K, with the film strained to the substrate. Indices are on the axes of each space group's standard setting. Each crystal was relaxed beforehand in r²SCAN+rVV10 in VASP. The learned potential PET-MAD ranked its faces and endings, and with D3 chose the arrangement, and but for magnetic metals and some other magnets set the film's thinning and inner displacements and each slab's far face, which DFT holds as they are. r²SCAN+rVV10 in our DFT code (PAW, 480 eV, dipole correction) relaxed up to 6 Å on each side of the interface, and the same atoms of each slab alone, for up to three pairs of endings. The values are those of the pair with the highest work of separation less the cost of its two cuts, which is the potential's less what the bare slabs gain in DFT. Band edges are those of the unstrained bulk crystals in HSE06, plus any spin–orbit shift from r²SCAN in VASP, lined up by the atoms' potentials in each slab's middle, and followed to the interface along any field there.", "check_against_measurements": {"summary": "The valence offsets were compared with published measurements on 103 pairs, whatever face was measured, and the conduction offsets on 40, many of them derived from measured gaps. They were 0.91 and 0.93 eV off (root mean square). Half of the valence offsets were within 0.38 eV, but 19 missed by over 1 eV, and the worst by 3.9 eV. Sorted afterwards, those with a face that is said to be made neutral by a partly filled plane, or with a warning of a field, did no better than predicting no change, and those with a gap of over 6 eV were about 1.2 eV off. The work and the dipole are unchecked. About a fifth of the library was added after this comparison: most of its magnets, ordered alloys and semimetals, every crystal of over 24 atoms, and those with Pr, Nd or a noble gas.", "properties": {"valence offset": {"bar": "missed, with a mean error in a change of 0.92 eV, against a bar of 0.35 and 1.76 for predicting no change", "least_change_taken_as_resolved": "0.95 eV"}, "conduction offset": {"bar": "missed, with a mean error in a change of 0.70 eV, against a bar of 0.35 and 1.42 for predicting no change", "least_change_taken_as_resolved": "0.95 eV"}}}, "known_limit": "Our DFT code often warns that a k-mesh, which is shifted off Γ, lacks the crystal's symmetry. For 107 bulk crystals with that warning, the HSE06 gaps were within 0.1 eV of VASP's. Its effect on the slabs is untested.", "warnings": ["Spin–orbit coupling may close or invert HfGeTe₄'s gap, which these edges don't allow for, so they may be out by a few tenths of an eV.", "Nothing tests how far the two crystals would react in time, or whether this interface could be grown. Other faces, endings or oxygen contents can give very different values."], "substrate": {"formula": "HfGeTe4", "space_group": "Cmc2_1", "lattice_lengths_A": [3.98, 16.195, 11.036], "face": "(010)", "cells_in_the_ending": 1, "outer_planes_before_relaxing": "Te, Te at 1.3 Å, Te at 1.6 Å, Hf at 2.2 Å", "on_the_relaxed_bare_face": "each element's outermost atom lies at a depth of 0.0 Å for Te, 2.1 Å for Hf and 3.3 Å for Ge", "hse06_gap_eV": 0.65, "r2scan_rvv10_gap_without_spin_orbit_coupling_eV": 0.48, "spin_orbit_coupling_included": true, "bare_ionisation_energy_eV": 4.66, "bare_electron_affinity_eV": 4.01}, "film": {"formula": "CuInS2", "space_group": "I-42d", "lattice_lengths_A": [5.497, 5.497, 11.102], "face": "(110)", "cells_in_the_ending": 1, "outer_planes_before_relaxing": "CuInS₂, CuInS₂ at 2.1 Å", "on_the_relaxed_bare_face": "each element's outermost atom lies at a depth of 0.0 Å for S, 0.7 Å for In and 0.7 Å for Cu", "note": "The lattice lengths are the unstrained crystal's, and the bare levels the strained film's.", "hse06_gap_eV": 1.19, "r2scan_rvv10_gap_without_spin_orbit_coupling_eV": 0.36, "spin_orbit_coupling_included": true, "bare_ionisation_energy_eV": 5.8, "bare_electron_affinity_eV": 4.61}, "fit": "2 cells of CuInS₂(110) on 2 of HfGeTe₄(010), with [1-10] along [100], in 87.8 Å² and 168 atoms; the film is strained by +2.4% and −0.6% in the plane and −0.4% along its normal", "values": {"valence_offset_eV": -0.59, "conduction_offset_eV": -0.06, "work_of_separation_J_per_m2": 0.33, "shortest_distance_across_A": 3.02, "interface_dipole_eV": 0.55, "alignment": "between types I and II, as the two conduction edges are nearly level"}, "standard_errors": {}, "definitions": {"valence_offset_eV": "The film's valence edge less the substrate's.", "conduction_offset_eV": "The film's conduction edge less the substrate's.", "work_of_separation_J_per_m2": "The energy to part the interface into two relaxed slabs, with the film still strained.", "shortest_distance_across_A": "The shortest distance between an atom of the substrate and one of the film.", "interface_dipole_eV": "How far joining raises the film's levels against the substrate's, from where a common vacuum level puts them."}, "search": ["the learned potential PET-MAD, with D3's dispersion, relaxed 32 placings, and has a work of separation of 0.36 J/m² for this one", "HfGeTe₄ ends, before relaxing and in one cell of its face, in Te, Te at 1.3 Å, Te at 1.6 Å, Hf at 2.2 Å", "CuInS₂ ends, before relaxing and in one cell of its face, in CuInS₂, CuInS₂ at 2.1 Å"], "other_endings": [], "bonding": "shortest distance across 3.02 Å (In–Te, the film's atom first); contacts within 1.17 times their covalent radii and 0.7 Å of both atoms' shortest: In–Te 1.1 per nm² at 3.02 Å, Cu–Te 1.1 per nm² at 3.09 Å", "structure": {"cell_A": [[7.961, 0.0, 0.0], [0.0, 11.036, 0.0], [0.0, 0.0, 60.48]], "symbols": "Te Te Te Hf Te Ge Ge Te Hf Te Te Te Te Te Te Hf Te Ge Ge Te Hf Te Te Te Te Te Te Hf Te Ge Ge Te Hf Te Te Te Te Te Te Hf Te Ge Ge Te Hf Te Te Te Te Te Te Hf Te Ge Ge Te Hf Te Te Te Te Te Te Hf Te Ge Ge Te Hf Te Te Te S Cu In S S Cu In S S Cu In S S Cu In S S Cu In S S Cu In S S Cu In S S Cu In S S Cu In S S Cu In S S Cu In S S Cu In S S Cu In S S Cu In S S Cu In S S Cu In S S Cu In S S Cu In S S Cu In S S Cu In S S Cu In S S Cu In S S Cu In S S Cu In S", "substrate_atoms": 72, "positions_from_the_learned_potential_A": [[3.98, 10.69, 6.67], [3.98, 2.1, 7.92], [1.98, 8.02, 8.26], [1.99, 0.03, 8.8], [1.99, 4.68, 9.93], [3.98, 7.64, 10.03], [1.99, 2.11, 10.7], [3.98, 10.21, 10.81], [0.0, 5.53, 11.93], [0.0, 2.52, 12.45], [1.99, 7.59, 12.76], [1.99, 5.19, 14.09], [1.99, 10.71, 14.71], [1.99, 2.07, 16.05], [3.98, 8.04, 16.35], [3.98, 0.01, 16.88], [0.0, 4.68, 18.03], [1.99, 7.61, 18.1], [3.98, 2.09, 18.8], [1.99, 10.2, 18.88], [1.99, 5.53, 20.03], [1.99, 2.52, 20.55], [0.0, 7.59, 20.86], [3.98, 5.19, 22.19], [3.98, 10.71, 22.81], [3.98, 2.07, 24.14], [1.99, 8.04, 24.45], [1.99, 0.0, 24.96], [1.99, 4.68, 26.08], [3.98, 7.62, 26.19], [1.99, 2.1, 26.87], [3.98, 10.19, 26.98], [0.04, 5.54, 28.09], [0.02, 2.5, 28.64], [1.97, 7.64, 28.89], [2.01, 5.3, 30.3], [0.0, 10.69, 6.67], [0.0, 2.1, 7.92], [5.96, 8.02, 8.26], [5.97, 0.03, 8.8], [5.97, 4.68, 9.93], [7.96, 7.64, 10.03], [5.97, 2.11, 10.7], [7.96, 10.21, 10.81], [3.98, 5.53, 11.93], [3.98, 2.52, 12.45], [5.97, 7.59, 12.76], [5.97, 5.19, 14.09], [5.97, 10.71, 14.71], [5.97, 2.07, 16.05], [7.96, 8.04, 16.35], [7.96, 0.01, 16.88], [3.98, 4.68, 18.03], [5.97, 7.61, 18.1], [7.96, 2.09, 18.8], [5.97, 10.2, 18.88], [5.97, 5.53, 20.03], [5.97, 2.52, 20.55], [3.98, 7.59, 20.86], [7.96, 5.19, 22.19], [7.96, 10.71, 22.81], [7.96, 2.07, 24.14], [5.97, 8.04, 24.45], [5.97, 0.0, 24.97], [5.97, 4.68, 26.12], [0.0, 7.62, 26.19], [5.97, 2.1, 26.89], [7.96, 10.2, 26.98], [3.94, 5.54, 28.09], [3.97, 2.51, 28.64], [5.95, 7.57, 28.88], [6.0, 5.17, 30.27], [1.89, 5.57, 53.68], [7.8, 10.09, 53.03], [3.67, 10.17, 53.09], [1.63, 0.11, 53.81], [3.67, 2.72, 51.76], [1.83, 1.23, 51.84], [1.87, 7.02, 51.68], [0.02, 2.75, 51.55], [1.91, 0.02, 49.85], [7.79, 4.22, 49.77], [7.76, 9.72, 49.76], [1.7, 5.57, 49.64], [7.66, 2.8, 47.92], [5.78, 1.45, 47.82], [1.81, 1.45, 47.81], [3.91, 2.8, 47.71], [1.91, 5.56, 45.99], [7.77, 9.73, 45.88], [7.78, 4.21, 45.88], [1.69, 0.04, 45.77], [3.68, 2.8, 44.05], [1.8, 1.45, 43.95], [5.79, 1.45, 43.95], [7.89, 2.8, 43.84], [1.91, 0.04, 42.12], [7.77, 4.21, 42.01], [7.78, 9.73, 42.01], [1.69, 5.55, 41.9], [7.66, 2.8, 40.18], [5.78, 1.45, 40.08], [1.81, 1.45, 40.08], [3.91, 2.8, 39.97], [1.91, 5.56, 38.25], [7.77, 9.73, 38.14], [7.78, 4.21, 38.14], [1.69, 0.04, 38.03], [3.7, 2.8, 36.33], [1.83, 1.44, 36.16], [5.79, 1.43, 36.19], [7.89, 2.78, 36.11], [1.97, 10.99, 34.4], [7.77, 4.06, 34.17], [7.8, 9.7, 34.23], [1.69, 5.49, 34.22], [7.56, 2.88, 32.24], [5.75, 1.81, 32.92], [1.66, 1.88, 32.92], [3.85, 2.84, 32.31], [5.87, 0.06, 53.68], [3.82, 4.57, 53.03], [7.65, 4.65, 53.09], [5.61, 5.62, 53.81], [7.65, 8.24, 51.76], [5.81, 6.75, 51.84], [5.85, 1.5, 51.68], [4.0, 8.27, 51.55], [5.89, 5.54, 49.85], [3.81, 9.73, 49.77], [3.78, 4.2, 49.76], [5.68, 0.05, 49.64], [3.68, 8.31, 47.92], [1.8, 6.97, 47.82], [5.79, 6.97, 47.81], [7.89, 8.32, 47.71], [5.9, 0.04, 45.99], [3.79, 4.21, 45.88], [3.8, 9.73, 45.88], [5.67, 5.55, 45.77], [7.66, 8.31, 44.05], [5.78, 6.97, 43.95], [1.81, 6.97, 43.95], [3.91, 8.32, 43.84], [5.9, 5.56, 42.12], [3.79, 9.73, 42.01], [3.8, 4.21, 42.01], [5.67, 0.04, 41.9], [3.68, 8.31, 40.18], [1.8, 6.97, 40.08], [5.79, 6.97, 40.08], [7.89, 8.32, 39.97], [5.9, 0.04, 38.25], [3.79, 4.21, 38.14], [3.8, 9.73, 38.14], [5.67, 5.55, 38.03], [7.67, 8.33, 36.32], [5.79, 6.99, 36.22], [1.79, 6.98, 36.21], [3.9, 8.31, 36.11], [5.98, 5.58, 34.41], [3.81, 9.53, 34.15], [3.89, 4.3, 34.33], [5.65, 11.0, 34.19], [3.72, 8.4, 32.21], [1.94, 7.14, 32.7], [5.77, 7.16, 32.46], [0.01, 8.3, 32.24]], "relaxed_positions_A": [[3.98, 10.69, 6.67], [3.98, 2.1, 7.92], [1.98, 8.02, 8.26], [1.99, 0.03, 8.8], [1.99, 4.68, 9.93], [3.98, 7.64, 10.03], [1.99, 2.11, 10.7], [3.98, 10.21, 10.81], [0.0, 5.53, 11.93], [0.0, 2.52, 12.45], [1.99, 7.59, 12.76], [1.99, 5.19, 14.09], [1.99, 10.71, 14.71], [1.99, 2.07, 16.05], [3.98, 8.04, 16.35], [3.98, 0.01, 16.88], [0.0, 4.68, 18.03], [1.99, 7.61, 18.1], [3.98, 2.09, 18.8], [1.99, 10.2, 18.88], [1.99, 5.53, 20.03], [1.99, 2.52, 20.55], [0.0, 7.59, 20.86], [3.98, 5.19, 22.19], [3.98, 10.71, 22.81], [3.98, 2.07, 24.14], [1.99, 8.04, 24.45], [1.99, 0.01, 24.98], [1.99, 4.68, 26.09], [3.97, 7.62, 26.19], [1.99, 2.1, 26.89], [3.98, 10.2, 26.98], [0.03, 5.54, 28.1], [0.02, 2.51, 28.66], [1.98, 7.62, 28.91], [2.0, 5.26, 30.3], [0.0, 10.69, 6.67], [0.0, 2.1, 7.92], [5.96, 8.02, 8.26], [5.97, 0.03, 8.8], [5.97, 4.68, 9.93], [7.96, 7.64, 10.03], [5.97, 2.11, 10.7], [7.96, 10.21, 10.81], [3.98, 5.53, 11.93], [3.98, 2.52, 12.45], [5.97, 7.59, 12.76], [5.97, 5.19, 14.09], [5.97, 10.71, 14.71], [5.97, 2.07, 16.05], [7.96, 8.04, 16.35], [7.96, 0.01, 16.88], [3.98, 4.68, 18.03], [5.97, 7.61, 18.1], [7.96, 2.09, 18.8], [5.97, 10.2, 18.88], [5.97, 5.53, 20.03], [5.97, 2.52, 20.55], [3.98, 7.59, 20.86], [7.96, 5.19, 22.19], [7.96, 10.71, 22.81], [7.96, 2.07, 24.14], [5.97, 8.04, 24.45], [5.97, 0.01, 24.98], [5.97, 4.67, 26.14], [0.01, 7.62, 26.19], [5.98, 2.09, 26.92], [7.96, 10.2, 26.98], [3.95, 5.54, 28.1], [3.97, 2.51, 28.66], [5.95, 7.58, 28.89], [6.0, 5.2, 30.3], [1.9, 5.57, 53.71], [7.81, 10.08, 53.06], [3.68, 10.16, 53.12], [1.64, 0.1, 53.84], [3.69, 2.72, 51.79], [1.85, 1.22, 51.87], [1.89, 7.01, 51.71], [0.03, 2.74, 51.58], [1.92, 0.01, 49.88], [7.81, 4.21, 49.8], [7.77, 9.71, 49.79], [1.72, 5.56, 49.67], [7.68, 2.79, 47.95], [5.8, 1.44, 47.85], [1.82, 1.45, 47.84], [3.92, 2.79, 47.74], [1.93, 5.55, 46.02], [7.78, 9.72, 45.91], [7.79, 4.2, 45.91], [1.71, 0.03, 45.8], [3.7, 2.79, 44.08], [1.82, 1.44, 43.98], [5.8, 1.45, 43.98], [7.9, 2.79, 43.87], [1.93, 0.03, 42.15], [7.78, 4.2, 42.04], [7.79, 9.72, 42.04], [1.71, 5.54, 41.93], [7.68, 2.79, 40.21], [5.8, 1.44, 40.11], [1.82, 1.45, 40.11], [3.92, 2.79, 40.0], [1.93, 5.55, 38.28], [7.78, 9.72, 38.17], [7.79, 4.2, 38.17], [1.71, 0.03, 38.06], [3.7, 2.79, 36.35], [1.83, 1.42, 36.2], [5.79, 1.43, 36.23], [7.9, 2.77, 36.12], [1.97, 10.99, 34.42], [7.79, 4.09, 34.17], [7.8, 9.7, 34.26], [1.7, 5.5, 34.24], [7.54, 2.88, 32.27], [5.75, 1.78, 32.92], [1.65, 1.87, 32.93], [3.85, 2.83, 32.33], [5.89, 0.05, 53.71], [3.83, 4.56, 53.06], [7.66, 4.64, 53.12], [5.62, 5.61, 53.84], [7.67, 8.23, 51.79], [5.83, 6.74, 51.87], [5.87, 1.49, 51.71], [4.01, 8.26, 51.58], [5.9, 5.53, 49.88], [3.83, 9.72, 49.8], [3.79, 4.19, 49.79], [5.7, 0.04, 49.67], [3.7, 8.31, 47.95], [1.82, 6.96, 47.85], [5.8, 6.96, 47.84], [7.9, 8.31, 47.74], [5.91, 0.03, 46.02], [3.8, 4.2, 45.91], [3.81, 9.72, 45.91], [5.69, 5.54, 45.8], [7.68, 8.31, 44.08], [5.8, 6.96, 43.98], [1.82, 6.96, 43.98], [3.92, 8.31, 43.87], [5.91, 5.55, 42.15], [3.8, 9.72, 42.04], [3.81, 4.2, 42.04], [5.69, 0.03, 41.93], [3.7, 8.31, 40.21], [1.82, 6.96, 40.11], [5.8, 6.96, 40.11], [7.9, 8.31, 40.0], [5.91, 0.03, 38.28], [3.8, 4.2, 38.17], [3.81, 9.72, 38.17], [5.69, 5.54, 38.06], [7.67, 8.33, 36.34], [5.8, 6.98, 36.26], [1.79, 6.98, 36.25], [3.91, 8.3, 36.12], [5.98, 5.56, 34.45], [3.81, 9.56, 34.17], [3.88, 4.28, 34.36], [5.66, 11.0, 34.22], [3.7, 8.39, 32.24], [1.91, 7.17, 32.73], [5.76, 7.18, 32.56], [-0.01, 8.3, 32.25]], "largest_force_eV_per_A": 0.033}, "run_times": ["structure search with the learned potential PET-MAD and D3 (168 atoms): 307 s on 16 vCPUs (AMD EPYC).", "r²SCAN+rVV10 potentials and edges of a bulk crystal in our DFT code, 2 runs (8 to 12 atoms): 5 to 13 s each on 16 vCPUs (AMD EPYC, Intel Xeon).", "HSE06 band edges of a bulk crystal in our DFT code, 2 runs (8 to 12 atoms): 9 to 47 s each on 16 vCPUs (AMD EPYC, Intel Xeon).", "r²SCAN+rVV10 relaxation of a slab in our DFT code, 3 runs (72 to 168 atoms): 83 to 497 s each on 16 vCPUs (AMD EPYC).", "r²SCAN+rVV10 single point of a slab in our DFT code, 3 runs (72 to 168 atoms): 68 to 396 s each on 16 vCPUs (AMD EPYC)."]}